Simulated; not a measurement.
{"material": "Fm-3m TaN(100) on Cc Ga₂S₃(010)", "family": "metals on semiconductors and insulators", "design": {"substrate": "Ga2S3", "film": "TaN Fm-3m", "fit": 1}, "method": "One abrupt interface between two stoichiometric slabs in vacuum, at 0 K, with the film strained to the substrate. Indices are on the axes of each space group's standard setting. Each crystal was relaxed beforehand in r²SCAN+rVV10 in VASP. The learned potential PET-MAD ranked its faces and endings, and with D3 chose the arrangement, and but for magnetic metals and some other magnets set the film's thinning and inner displacements and each slab's far face, which DFT holds as they are. r²SCAN+rVV10 in our DFT code (PAW, 480 eV, dipole correction) relaxed up to 6 Å on each side of the interface, and the same atoms of each slab alone, for up to three pairs of endings. The values are those of the pair with the highest work of separation less the cost of its two cuts, which is the potential's less what the bare slabs gain in DFT. Band edges are those of the unstrained bulk crystals in HSE06, plus any spin–orbit shift from r²SCAN in VASP, lined up by the atoms' potentials in each slab's middle, and followed to the interface along any field there.", "check_against_measurements": {"summary": "The barriers were compared with published measurements on 249 pairs, whatever face was measured and with a pair's two barriers related by its measured gap, and were 0.45 eV off for electrons and 0.53 for holes (root mean square), with the largest misses on wide gaps. Their differences between two substrates under one metal beat predicting none, though for electrons only narrowly without the gaps of over 5 eV, but those between two metals on one substrate didn't: they were 0.44 eV off against 0.38, though 70% of those measured at 0.2 eV or more had the right sign. The works were compared with those of 62 pairs, mostly from liquid drops on ceramics or glass and then raised by 28% (the median by which the solid metals' calculated surface energies exceed their liquids' measured surface tensions), and were 0.76 J/m² too high on average, most of all on nitrides, SiC and diamond, and their differences were worse than predicting none (1.04 against 0.54 J/m²). The dipole is unchecked. Where two metals' barriers were calculated to differ by 0.65 eV or more, the measured difference was typically a third of that, so a ranking of metals is the calculation's, and may not hold in real contacts. The 25 electron barriers that were calculated at 0.6 eV or less, with 1.5 eV or more for holes, were 0.5 eV too low on average. About a fifth of the library was added after this comparison: most of its magnets, ordered alloys and semimetals, every crystal of over 24 atoms, and those with Pr, Nd or a noble gas. Eleven electron barriers with those metals, seven of them Cr's, were then 0.77 eV off, or 0.43 without Cr on BN, which was 2.2 eV too low. Three more were stopped unfinished.", "properties": {"electron barrier": {"bar": "missed, with an error in a change of substrate of 0.63 eV, against a bar of 0.40 and 1.31 for predicting no change", "least_change_taken_as_resolved": "0.65 eV"}, "hole barrier": {"bar": "missed, with an error in a change of substrate of 0.80 eV, against a bar of 0.40 and 1.71 for predicting no change", "least_change_taken_as_resolved": "0.8 eV"}}, "failed": {"a barrier's change between two metals on one substrate": "an error of 0.44 eV, against a bar of 0.40 and 0.38 for predicting no change", "work of separation": "an error in a change of 1.04 J/m², against a bar of 0.45 and 0.54 for predicting no change"}}, "known_limit": "Against measurements of liquid metals on crystals with a gap, this method's works of separation did worse than predicting no change. They are those of ideal, clean faces, and can be many times the measured ones, above all on diamond, SiC and nitrides. Our DFT code often warns that a k-mesh, which is shifted off Γ, lacks the crystal's symmetry. For 107 bulk crystals with that warning, the HSE06 gaps were within 0.1 eV of VASP's. Its effect on the slabs is untested.", "warnings": ["Nothing tests how far the two crystals would react in time, or whether this interface could be grown. Other faces, endings or oxygen contents can give very different values."], "caution": "Some of these results are doubtful; see the notes after them.", "substrate": {"formula": "Ga2S3", "space_group": "Cc", "lattice_lengths_A": [11.11, 6.403, 7.027], "face": "(010)", "cells_in_the_ending": 1, "outer_planes_before_relaxing": "GaS, GaS₂ at 2.1 Å (the cut goes through a plane of Ga₂S₃, and leaves it partly filled, with GaS)", "on_the_relaxed_bare_face": "each element's outermost atom lies at a depth of 0.0 Å for S and 0.9 Å for Ga", "hse06_gap_eV": 2.98, "r2scan_rvv10_gap_without_spin_orbit_coupling_eV": 2.33, "spin_orbit_coupling_included": true, "bare_ionisation_energy_eV": 7.06, "bare_electron_affinity_eV": 4.08}, "film": {"formula": "TaN", "space_group": "Fm-3m", "lattice_lengths_A": [4.389, 4.389, 4.389], "face": "(100)", "cells_in_the_ending": 1, "outer_planes_before_relaxing": "TaN, TaN at 2.2 Å", "on_the_relaxed_bare_face": "each element's outermost atom lies at a depth of 0.0 Å for N and 0.4 Å for Ta", "note": "The lattice lengths are the unstrained crystal's, and the bare levels the strained film's.", "bare_work_function_eV": 3.13}, "fit": "7 cells of TaN(100) on 1 of Ga₂S₃(010), with [01-3] along [001], in 66.9 Å² and 144 atoms; the film is strained by +1.4% and −2.2% in the plane and +0.5% along its normal", "values": {"electron_barrier_eV": 1.13, "hole_barrier_eV": 1.85, "work_of_separation_J_per_m2": 1.24, "shortest_distance_across_A": 2.53, "interface_dipole_eV": -2.08}, "standard_errors": {}, "definitions": {"electron_barrier_eV": "The substrate's conduction edge less the Fermi level.", "hole_barrier_eV": "The Fermi level less the substrate's valence edge.", "work_of_separation_J_per_m2": "The energy to part the interface into two relaxed slabs, with the film still strained.", "shortest_distance_across_A": "The shortest distance between an atom of the substrate and one of the film.", "interface_dipole_eV": "How far joining raises the film's levels against the substrate's, from where a common vacuum level puts them."}, "search": ["the learned potential PET-MAD, with D3's dispersion, relaxed 32 placings, and has a work of separation of 0.94 J/m² for this one", "Ga₂S₃ ends, before relaxing and in one cell of its face, in GaS, GaS₂ at 2.1 Å (the cut goes through a plane of Ga₂S₃, and leaves it partly filled, with GaS)", "TaN ends, before relaxing and in one cell of its face, in TaN, TaN at 2.2 Å"], "other_endings": [], "bonding": "shortest distance across 2.53 Å (Ta–S, the film's atom first); contacts within 1.17 times their covalent radii and 0.7 Å of both atoms' shortest: Ta–S 7.5 per nm² at 2.53–3.15 Å, Ta–Ga 1.5 per nm² at 2.60 Å", "structure": {"cell_A": [[7.027, 0.0, 0.0], [1.291, 9.514, 0.0], [0.0, 0.0, 48.0]], "symbols": "S Ga S S Ga Ga S S S Ga Ga S S S Ga Ga S S S Ga Ga S S S Ga Ga S S S Ga Ga S S S Ga Ga S S S Ga Ga S S S Ga Ga S S S Ga Ga S S S Ga Ga S S Ga S Ta N Ta N Ta N Ta N Ta N Ta N Ta N Ta N Ta N Ta N Ta N Ta N Ta N Ta N Ta N Ta N Ta N Ta N Ta N Ta N Ta N Ta N Ta N Ta N Ta N Ta N Ta N Ta N Ta N Ta N Ta N Ta N Ta N Ta N Ta N Ta N Ta N Ta N Ta N Ta N Ta N Ta N", "substrate_atoms": 60, "positions_from_the_learned_potential_A": [[0.89, 5.44, 7.44], [1.94, 6.64, 8.91], [5.5, 3.37, 9.39], [4.03, 6.88, 9.37], [7.47, 4.49, 9.48], [3.94, 4.86, 10.38], [3.99, 0.27, 10.54], [7.16, 6.65, 10.42], [2.15, 3.52, 10.54], [5.48, 1.75, 11.0], [6.75, 6.31, 12.62], [2.8, 8.15, 12.61], [7.0, 1.92, 12.53], [4.79, 5.05, 12.59], [4.73, 9.46, 12.68], [8.27, 9.51, 13.64], [1.26, 4.98, 13.71], [3.24, 1.9, 13.72], [6.37, 8.22, 13.83], [3.21, 6.23, 13.82], [2.54, 1.51, 15.77], [5.76, 3.45, 15.8], [3.91, 6.71, 15.84], [0.6, 0.25, 15.85], [0.65, 4.76, 15.96], [4.16, 4.76, 16.82], [4.12, 0.25, 16.93], [7.42, 6.71, 16.94], [2.25, 3.45, 16.98], [6.05, 1.51, 17.01], [6.7, 6.26, 18.97], [2.89, 8.21, 19.0], [6.78, 1.95, 19.04], [4.76, 5.01, 19.05], [3.51, 0.0, 19.16], [0.0, 0.0, 20.02], [1.25, 5.01, 20.13], [3.26, 1.95, 20.14], [6.41, 8.21, 20.18], [3.19, 6.26, 20.21], [2.46, 1.52, 22.14], [5.81, 3.5, 22.23], [3.85, 6.62, 22.35], [0.56, 0.17, 22.19], [0.74, 4.86, 22.37], [4.17, 4.7, 23.36], [4.0, 0.36, 23.52], [7.35, 6.81, 23.64], [2.21, 3.45, 23.44], [6.03, 1.5, 23.33], [6.65, 5.62, 25.38], [3.36, 8.1, 26.63], [0.36, 1.07, 25.04], [4.75, 4.66, 25.56], [3.44, 0.22, 25.78], [1.38, 8.03, 25.63], [3.01, 2.16, 26.76], [1.37, 5.61, 26.64], [0.66, 2.49, 26.78], [6.52, 8.69, 26.82], [0.57, 0.85, 40.19], [5.5, 0.17, 40.56], [5.61, 0.16, 38.27], [0.69, 0.83, 38.01], [0.61, 0.84, 35.8], [5.53, 0.16, 36.01], [5.7, 0.16, 33.8], [0.72, 0.88, 33.51], [0.81, 0.89, 31.28], [5.68, 0.17, 31.54], [5.65, 0.06, 29.27], [0.75, 0.83, 29.09], [1.94, 3.56, 40.19], [6.87, 2.88, 40.56], [6.98, 2.88, 38.27], [2.06, 3.55, 38.01], [1.99, 3.56, 35.8], [6.9, 2.88, 36.01], [7.08, 2.91, 33.81], [2.19, 3.53, 33.53], [2.09, 3.48, 31.32], [7.0, 2.88, 31.57], [7.04, 2.92, 29.27], [2.15, 3.64, 29.15], [4.77, 2.21, 40.19], [2.67, 1.53, 40.56], [2.78, 1.52, 38.27], [4.89, 2.19, 38.01], [4.81, 2.2, 35.8], [2.7, 1.52, 36.01], [2.82, 1.47, 33.81], [4.95, 2.21, 33.54], [4.92, 2.22, 31.32], [2.89, 1.48, 31.59], [2.91, 1.64, 29.25], [5.04, 2.17, 29.1], [3.32, 6.28, 40.19], [1.22, 5.6, 40.56], [1.33, 5.59, 38.27], [3.43, 6.27, 38.01], [3.36, 6.28, 35.8], [1.25, 5.6, 36.01], [1.38, 5.55, 33.8], [3.44, 6.32, 33.53], [3.48, 6.36, 31.32], [1.44, 5.56, 31.53], [1.28, 5.58, 29.21], [3.54, 6.25, 29.16], [6.14, 4.92, 40.19], [4.05, 4.24, 40.56], [4.16, 4.23, 38.27], [6.26, 4.91, 38.01], [6.19, 4.92, 35.8], [4.08, 4.24, 36.01], [4.26, 4.29, 33.8], [6.34, 4.92, 33.49], [6.36, 4.93, 31.27], [4.18, 4.29, 31.54], [4.31, 4.25, 29.35], [6.26, 4.96, 28.99], [4.69, 9.0, 40.19], [2.59, 8.32, 40.56], [2.7, 8.31, 38.27], [4.8, 8.99, 38.01], [4.73, 9.0, 35.8], [2.62, 8.32, 36.01], [2.78, 8.38, 33.8], [4.92, 8.97, 33.53], [4.79, 8.96, 31.31], [2.66, 8.35, 31.55], [2.91, 8.34, 29.23], [4.89, 9.05, 29.13], [7.52, 7.64, 40.19], [5.42, 6.96, 40.56], [5.53, 6.95, 38.27], [7.63, 7.63, 38.01], [7.56, 7.64, 35.8], [5.45, 6.96, 36.01], [5.56, 6.92, 33.81], [7.7, 7.61, 33.53], [7.66, 7.59, 31.31], [5.57, 6.94, 31.57], [5.67, 7.01, 29.33], [7.83, 7.64, 29.13]], "relaxed_positions_A": [[0.89, 5.44, 7.44], [1.94, 6.64, 8.91], [5.5, 3.37, 9.39], [4.03, 6.88, 9.37], [7.47, 4.49, 9.48], [3.94, 4.86, 10.38], [3.99, 0.27, 10.54], [7.16, 6.65, 10.42], [2.15, 3.52, 10.54], [5.48, 1.75, 11.0], [6.75, 6.31, 12.62], [2.8, 8.15, 12.61], [7.0, 1.92, 12.53], [4.79, 5.05, 12.59], [4.73, 9.46, 12.68], [8.27, 9.51, 13.64], [1.26, 4.98, 13.71], [3.24, 1.9, 13.72], [6.37, 8.22, 13.83], [3.21, 6.23, 13.82], [2.54, 1.51, 15.77], [5.76, 3.45, 15.8], [3.91, 6.71, 15.84], [0.6, 0.25, 15.85], [0.65, 4.76, 15.96], [4.16, 4.76, 16.82], [4.12, 0.25, 16.93], [7.42, 6.71, 16.94], [2.25, 3.45, 16.98], [6.05, 1.51, 17.01], [6.7, 6.26, 18.97], [2.89, 8.21, 19.0], [6.78, 1.95, 19.04], [4.76, 5.01, 19.05], [3.51, 0.0, 19.16], [0.0, 0.0, 20.02], [1.25, 5.01, 20.13], [3.26, 1.95, 20.14], [6.41, 8.21, 20.18], [3.19, 6.26, 20.21], [2.48, 1.54, 22.16], [5.68, 3.54, 22.14], [3.82, 6.69, 22.3], [0.54, 0.29, 22.24], [0.63, 4.81, 22.34], [4.15, 4.79, 23.42], [4.01, 0.25, 23.32], [7.33, 6.78, 23.33], [2.18, 3.47, 23.39], [5.92, 1.6, 23.27], [6.69, 6.01, 25.34], [3.15, 8.13, 26.36], [-0.38, 1.55, 25.38], [4.88, 4.78, 25.56], [3.46, -0.01, 25.6], [1.33, 8.74, 25.09], [3.25, 2.03, 26.49], [1.58, 5.33, 26.36], [1.07, 3.01, 26.55], [6.43, 8.1, 26.44], [0.57, 0.92, 39.91], [5.5, 0.24, 40.27], [5.61, 0.23, 37.98], [0.68, 0.91, 37.73], [0.61, 0.92, 35.51], [5.53, 0.24, 35.72], [5.89, 0.28, 33.51], [0.97, 0.95, 33.28], [0.98, 1.0, 31.05], [5.83, 0.28, 31.19], [5.88, 0.17, 29.06], [0.93, 0.91, 28.8], [1.94, 3.64, 39.91], [6.87, 2.96, 40.27], [6.98, 2.95, 37.98], [2.06, 3.63, 37.73], [1.98, 3.64, 35.51], [6.9, 2.96, 35.72], [7.27, 3.0, 33.54], [2.32, 3.69, 33.27], [2.11, 3.62, 31.07], [7.1, 2.94, 31.39], [7.31, 2.9, 29.03], [2.44, 3.73, 28.96], [4.77, 2.28, 39.91], [2.67, 1.6, 40.27], [2.78, 1.59, 37.98], [4.88, 2.27, 37.73], [4.81, 2.28, 35.51], [2.7, 1.6, 35.72], [3.1, 1.66, 33.54], [5.18, 2.31, 33.27], [5.05, 2.35, 31.04], [3.04, 1.64, 31.3], [3.14, 1.65, 28.99], [5.25, 2.26, 28.83], [3.31, 6.36, 39.91], [1.22, 5.68, 40.27], [1.32, 5.67, 37.98], [3.43, 6.35, 37.73], [3.36, 6.36, 35.51], [1.25, 5.68, 35.72], [1.62, 5.74, 33.53], [3.72, 6.38, 33.29], [3.73, 6.51, 31.08], [1.63, 5.71, 31.21], [1.46, 5.66, 28.9], [3.69, 6.37, 28.99], [6.14, 5.0, 39.91], [4.04, 4.32, 40.27], [4.15, 4.31, 37.98], [6.26, 4.99, 37.73], [6.18, 5.0, 35.51], [4.07, 4.32, 35.72], [4.45, 4.34, 33.53], [6.53, 5.04, 33.24], [6.5, 4.97, 31.01], [4.32, 4.38, 31.25], [4.58, 4.34, 29.09], [6.52, 5.03, 28.74], [4.69, 9.08, 39.91], [2.59, 8.4, 40.27], [2.7, 8.39, 37.98], [4.8, 9.07, 37.73], [4.73, 9.08, 35.51], [2.62, 8.39, 35.72], [2.97, 8.43, 33.52], [5.06, 9.11, 33.25], [4.93, 9.06, 31.02], [2.8, 8.43, 31.25], [3.08, 8.49, 28.94], [5.12, 9.14, 28.78], [7.51, 7.72, 39.91], [5.42, 7.04, 40.27], [5.52, 7.03, 37.98], [7.63, 7.71, 37.73], [7.55, 7.72, 35.51], [5.45, 7.03, 35.72], [5.83, 7.08, 33.55], [7.9, 7.76, 33.24], [7.76, 7.66, 30.99], [5.75, 7.02, 31.28], [5.92, 7.17, 28.99], [8.07, 7.74, 28.83]], "largest_force_eV_per_A": 0.05}, "notes_on_the_results": {"warnings": ["Ga₂S₃'s bare levels, and so the dipole, are those of its partly filled plane, and may be far from a real surface's. So may the line-up, where the crystals hardly bond.", "The joined cell has rearranged, moving an atom of S in Ga₂S₃ by 3.7 Å, and another search could end elsewhere.", "Alone, the slab of Ga₂S₃ has rearranged, moving an atom of S by 3.7 Å, much as in the joined cell. Its bare levels are that slab's, and the work is measured against it."]}, "run_times": ["structure search with the learned potential PET-MAD and D3 (144 atoms): 407 s on 16 vCPUs (AMD EPYC).", "r²SCAN+rVV10 potentials and edges of a bulk crystal in our DFT code (10 atoms): 16 s on 16 vCPUs (Intel Xeon).", "HSE06 band edges of a bulk crystal in our DFT code (10 atoms): 13 s on 16 vCPUs (AMD EPYC).", "r²SCAN+rVV10 relaxation of a slab in our DFT code, 4 runs (60 to 144 atoms): 80 to 1,390 s each on 16 vCPUs (Intel Xeon).", "r²SCAN+rVV10 single point of a slab in our DFT code (144 atoms): 262 s on 60 vCPUs (AMD EPYC).", "r²SCAN+rVV10 single point of a slab in our DFT code, 2 runs (60 to 84 atoms): 108 to 126 s each on 16 vCPUs (Intel Xeon)."]}